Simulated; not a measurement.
{"reaction": "Mo(CH2CHCH2)Cp(CO) + SiH4 → MoH(CH2CHCH2)(SiH3)Cp(CO)", "what": "Oxidative addition in the gas: the metal inserts into the Si–H bond of SiH4.", "abbreviations": {"Cp": "cyclopentadienyl, C5H5", "CH2CHCH2": "allyl"}, "about": "One reaction of two uncharged molecules in the gas. The first is a precursor for atomic layer or chemical vapour deposition, a fragment of one or the product of its earlier exchanges, and the other a co-reactant, etchant, by-product or radical that it may meet. Such reactions run where doses overlap, and are only analogues of those on a surface. The reaction was listed by rule, so the same pair may react faster in another way, and its molecules may never have been made. Each is taken as a monomer, though some, such as BH3 and many of Al's, dimerise. Formulas show which atoms are joined, and no multiple bonds.", "method": {"program": "PySCF 2.15.1, in Gaussian basis sets with density fitting. Elements beyond Kr have scalar-relativistic core potentials, and lighter ones no relativity.", "search": "The learned potential OrbMol-v2 searched each molecule's shapes, conformers and spins. It sought the path from random guesses with the bonds half made, and by drawing the free molecules together, and followed each saddle down on both sides. Isomers of one complex are taken to interconvert freely.", "structures": "The lowest few forms of each molecule and the lowest path's saddles were relaxed in ωB97X-D3(BJ), in def2-TZVP with def2-SVP on C and H. So were that path's intermediates, and the reactants' complex and the deepest one where the potential binds them by over 34 kJ/mol, in one whole spin. That functional also gave the harmonic vibrations (by finite differences), the dipoles, the Mayer bond orders and the Hirshfeld charges, whose free atoms are spherical, spin-restricted Hartree–Fock ones.", "energies": "Single points on those structures in def2-TZVPD, with no counterpoise correction. ωB97M-V is the main method, and each molecule has the spin that is lowest in it. Open shells are unrestricted, and so is a singlet saddle, pair's complex or molecule with a partly filled d shell, where ωB97X-D3(BJ) finds that lower. Those states were tested for stability only in that functional, from which the others start. The d⁰ molecules of Cr, Ru and Os were tested too, unless a doubt says otherwise, but are taken as open shells only where all four functionals prefer that by 8 kJ/mol or more, since exact exchange favours it. Other singlet molecules are restricted and untested. r²SCAN has no exact exchange, and usually puts barriers too low. Spin–orbit coupling is left out, but for the levels of free O, OH and halogen atoms, which are from separate first-order PBE0 runs in our DFT code.", "thermal_terms": "Ideal gases at 1 bar, of rigid rotors with unscaled harmonic vibrations, each in one conformer. The entropy of modes under about 100 cm⁻¹ is damped by Grimme's formula. All the methods share these terms.", "rates": "Transition-state theory from the free reactants over each saddle, with Eckart's tunnelling. That is in series with their meeting, as hard spheres 5 Å across, and with the products' parting, by detailed balance with such a meeting (or for a single product, with its falling apart at kT/h). They're forward rates, in the limit of high pressure, with any complex in a steady state. An error of 10 kJ/mol changes one eightfold at 300 °C. The shared entropies' error can be tenfold too, and isn't in the spread."}, "known_errors": ["Against measurements on small molecules, ωB97M-V missed three of our five marks. Its reaction enthalpies are off by 7 kJ/mol on average (8%) in 27 cases with no transition metal, which passed, and by 20 (24%) in 14 with one, which missed. Its 16 rates of abstraction are off threefold on average, which passed. Its 12 other rates are off twentyfold, and their changes between like cases by 106%, which missed. The worst are its only two of transition metals: Ti(NMe2)4 with NH3 is ten million times too slow, for no known reason, and Fe(CO)4 with H2, which changes spin, 20,000 times too fast. Its 20 activation energies are off by 7 kJ/mol (42%), which missed. In that order CCSD(T), which lacks that Ti case, is off by 6%, 16%, elevenfold, eightfold and 21%. Four more cases have no calculated rate. Nearly all the rates are of silanes and germanes, and none is of Mo, W, Ru, Rh or Ir, nor of an exchange between centres, a silylation, an addition to an oxo or a transfer of O.", "In 47 random cases with a rate, most of them small, a separate search from other random starts gave one over ten times higher in 1 (2%), by 300,000 times, and over ten times lower in 2.", "DFT refines only the potential's lowest saddle for a stage, unless that fails. "], "molecules": {"Mo(CH2CHCH2)Cp(CO)": {"spin": "singlet", "other_spins_over_it_kJ_mol": {"triplet": {"ωB97M-V": 10.3, "PW6B95-D3(BJ)": 19.9, "PBE0-D3(BJ)": 11.0, "r²SCAN-D4": 9.8}}, "charges_e": ["Mo +0.43"], "dipole_D": 2.47, "symmetry_number": 1}, "SiH4": {"spin": "singlet", "reacting_bonds": ["Si–H 1.48 Å, order 0.96"], "charges_e": ["Si +0.29"], "dipole_D": 0.0, "symmetry_number": 12}, "MoH(CH2CHCH2)(SiH3)Cp(CO)": {"spin": "singlet", "reacting_bonds": ["Mo–Si 2.51 Å, order 0.75", "Mo–H 1.71 Å, order 0.60"], "charges_e": ["Mo +0.35"], "dipole_D": 3.37, "symmetry_number": 1}}, "the_parted_bond_in_the_product": "Si–H 1.89 Å, order 0.24", "reaction_enthalpy_at_298_K_kJ_mol": {"ωB97M-V": -117.6, "PW6B95-D3(BJ)": -123.0, "PBE0-D3(BJ)": -133.6, "r²SCAN-D4": -123.3, "range": "16.0 kJ/mol, 13% of their mean size", "signs": "agree"}, "of_which_zero_point_kJ_mol": 14.7, "reaction_entropy_at_298_K_J_mol_K": -165.4, "ωB97M-V_reaction_free_energy_at_1_bar_kJ_mol": {"100 °C": -55.8, "200 °C": -39.1, "300 °C": -22.7, "400 °C": -6.4}, "paths": [{"whole_spin": "singlet", "tries": 88, "path": "The lowest found. A lower one may exist.", "stages": [{"no_barrier": "On the potential the free reactants can fall together into the product with no barrier. ωB97X-D3(BJ) single points at 19 places on that approach, from +11 to -139 kJ/mol over those molecules in their lowest spins, show none over 4 kJ/mol, though one between two of them wouldn't show, and that functional and basis tend to bind more than ωB97M-V does."}], "lowest_complexes_found": [{"what": "the reactants' complex", "enthalpy_over_the_free_reactants_at_298_K_kJ_mol": {"ωB97M-V": -5.4, "PW6B95-D3(BJ)": -7.3, "PBE0-D3(BJ)": -5.6, "r²SCAN-D4": -3.2, "range": "4.1 kJ/mol, of values near zero", "signs": "agree"}, "entropy_at_298_K_J_mol_K": -111.8, "parting": ["Si–H 1.48 Å, order 0.95"], "forming": ["Mo–Si 4.74 Å, order 0.00", "Mo–H 4.13 Å, order 0.00"], "charge_on_the_first_reactants_atoms_e": 0.01}]}], "rates": {"no_saddle": "The methods enter only by the reaction's free energy, so their agreement says nothing of the rate's error.", "°C": [100, 200, 300, 400], "log10_rate_constant_cm3_per_molecule_and_s": {"hard spheres": [-9.4, -9.3, -9.3, -9.3]}, "ωB97M-V_log10_chance_per_collision": [0.0, 0.0, 0.0, 0.0], "ωB97M-V_limited_at_300_°C_by": "the reactants' meeting, so this is only a ceiling, and the need to line up can make the real rate far lower"}, "doubts": ["A single product has to lose its energy in collisions, so at a reactor's low pressure the rate can be far lower, or the product may fall apart in another way."], "notes_on_the_results": {"doubts": ["In the product the parted bond is only 0.41 Å longer than it was, so some of it remains, as a bridge or as in a σ complex."]}, "run_times": ["search over shapes, conformers and spins, with the learned potential OrbMol-v2, 2 runs (5 to 21 atoms): 13 to 292 s each on 4 vCPUs (AMD EPYC, Intel Xeon).", "ωB97X-D3(BJ) relaxations and vibrations, and single points in four functionals, in PySCF (21 atoms): 5,896 s on 8 vCPUs (AMD EPYC).", "ωB97X-D3(BJ) relaxations and vibrations, and single points in four functionals, in PySCF (5 atoms): 24 s on 4 vCPUs (AMD EPYC).", "search over shapes, conformers and spins, with the learned potential OrbMol-v2 (26 atoms): 165 s on 16 vCPUs (AMD EPYC).", "ωB97X-D3(BJ) relaxations and vibrations, and single points in four functionals, in PySCF (26 atoms): 4,701 s on 16 vCPUs (Intel Xeon).", "search for a reaction's path, with the learned potential OrbMol-v2 (26 atoms): 1,146 s on 16 vCPUs (AMD EPYC).", "ωB97X-D3(BJ) single points along a path, in PySCF (26 atoms): 782 s on 16 vCPUs (AMD EPYC).", "ωB97X-D3(BJ) relaxation of a complex, its vibrations, and single points in four functionals, in PySCF (26 atoms): 3,223 s on 16 vCPUs (AMD EPYC)."]}